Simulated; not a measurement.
{"series": "Adsorption of H2O2 on rutile TiO₂(110)", "what_changes": "how the surface is ended", "about": "These values are gathered from the members' own records, and the series may have further members that aren't given here. A pair of members is compared in the methods that have both. The methods disagree on it if two put it in opposite orders, each by more than any stated margin, and it's otherwise too close to tell if one is within that margin. Signs are counted likewise. A percentage is null where the mean size is within the margin. Agreement between methods doesn't show that they're right.", "quantities": [{"quantity": "adsorption energy, in eV", "methods_and_checks": ["Plane-wave PAW DFT, with one adsorbate in a periodic slab's cell. A learned potential proposed the poses, r²SCAN+rVV10 relaxed the best, and the other functionals took its lowest structure, which they relaxed again on metals and left as it was elsewhere, so another form may be lower in them. Each value is for the lowest structure found in which the adsorbate stays whole, counted from the clean slab and the free adsorbate, and is negative for binding. A member that reacted in every start, or in effect in its lowest structure, is missing. Reactions weren't searched for and no barrier was calculated, so a member with no remark on a lower product may be only metastable too. Members can also differ in their cell, as each one's coverage shows, and unlike surfaces in their slab's thickness and in how fully they're ended."], "members": [{"member": "bare rutile TiO₂(110)", "note": "0.9 per nm²; O bonded to the surface's Ti at 2.20 Å, hydrogen-bonded", "r²SCAN+rVV10": -1.24, "rev-vdW-DF2": -1.07, "RPBE-D3": -0.88, "HSE06-D3": -1.11, "ωB97M-V": -1.17}, {"member": "chlorinated rutile TiO₂(110), with 2.6 terminal Cl and 2.6 bridging Cl per nm²", "note": "0.9 per nm²; O bonded to the surface's Ti at 2.35 Å, hydrogen-bonded; the search also met a lower product of a reaction, at -2.13 eV in r²SCAN+rVV10; its class is unchecked against measurements", "r²SCAN+rVV10": -1.34, "rev-vdW-DF2": -1.14, "RPBE-D3": -0.91, "HSE06-D3": -1.15, "ωB97M-V": -1.29}, {"member": "fluorinated rutile TiO₂(110), with 5.2 terminal F and 5.2 bridging F per nm²", "note": "0.9 per nm²; O bonded to the surface's Ti at 2.32 Å, hydrogen-bonded; counted from a metastable form of the clean slab; its class is unchecked against measurements", "r²SCAN+rVV10": -0.52, "rev-vdW-DF2": -0.36, "RPBE-D3": -0.14, "HSE06-D3": -0.33, "ωB97M-V": -0.34}], "agreement": {"margin": 0.05, "all methods": {"on_each_member's_sign": {"agree": 3, "disagree": 0}, "on_each_pair's_order": {"agree": 2, "disagree": 0, "too_close_to_tell": 1}}, "rev-vdW-DF2 against r²SCAN+rVV10": {"on_each_member's_sign": {"agree": 3, "disagree": 0}, "on_each_pair's_order": {"agree": 3, "disagree": 0}, "mean_difference": 0.177, "mean_absolute_difference_as_percent_of_the_mean_size": 17.1, "mean_absolute_difference_in_changes_between_members_as_percent_of_their_mean_size": 4.9}, "RPBE-D3 against r²SCAN+rVV10": {"on_each_member's_sign": {"agree": 3, "disagree": 0}, "on_each_pair's_order": {"agree": 2, "disagree": 0, "too_close_to_tell": 1}, "mean_difference": 0.39, "mean_absolute_difference_as_percent_of_the_mean_size": 37.7, "mean_absolute_difference_in_changes_between_members_as_percent_of_their_mean_size": 8.5}, "HSE06-D3 against r²SCAN+rVV10": {"on_each_member's_sign": {"agree": 3, "disagree": 0}, "on_each_pair's_order": {"agree": 2, "disagree": 0, "too_close_to_tell": 1}, "mean_difference": 0.17, "mean_absolute_difference_as_percent_of_the_mean_size": 16.5, "mean_absolute_difference_in_changes_between_members_as_percent_of_their_mean_size": 7.3}, "ωB97M-V against r²SCAN+rVV10": {"on_each_member's_sign": {"agree": 3, "disagree": 0}, "on_each_pair's_order": {"agree": 3, "disagree": 0}, "mean_difference": 0.1, "mean_absolute_difference_as_percent_of_the_mean_size": 9.7, "mean_absolute_difference_in_changes_between_members_as_percent_of_their_mean_size": 15.9}}}]}